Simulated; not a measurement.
{"formula": "SrTe2O5", "space_group": "P2_1/c", "property": "orbital make-up of the electronic states", "method": {"name": "r²SCAN, with Löwdin's projections of the states", "program": "our DFT code", "known_error": "In our tests on 61 crystals, our DFT code and VASP agreed within 0.05 eV on a centre and 1 point on a share nine times in ten, but another choice of orbitals often changes a share by 10 to 60% of itself, and typically moves a centre by 0.1 eV, or by 0.3 for an early metal's d and 0.7 for a metal's p."}, "notes": ["Our DFT code projects the states on free atoms' orbitals, made orthogonal by Löwdin's method, and our own script averages over energy, so counts and shares are approximate.", "A shell's centre is the mean energy of the middle 80% of its filled states, over all its element's atoms, and its marks are the means around their 10% and 90% points. Its count includes its share of the bonds, so a formally empty shell has one too.", "What a shell has below the lowest energy that is counted, as in the 2s bands of N, O and F, is left out, so its count can be short.", "Energies are from the valence-band top, and states are counted down to −12 eV, or −17 for Te 5s. A shell may have gaps between its marks, so its centre is a mean and needn't be a level. Weight in a distant band can pull a mark far out, and the centre too.", "The shares of the highest filled and the lowest empty state are means over any states that are degenerate with them. Those within 0.3 eV can differ, since a flatter band nearby can outweigh that state.", "The rest of the states lies in shells that aren't named, such as most elements' outer s, or in no orbital, as between the atoms. Most metals' empty p shells aren't projected on, so their neighbours' counts and shares take in part of that weight.", "The empty d shell of Sr is projected on for the shares, and not for the counts.", "The d shell of Sr is wide enough to take in part of the neighbours' states, so its weight in the filled states can be too high.", "These states are calculated without spin–orbit coupling, which would split Te 5p.", "The remaining notes are on the crystal's structure and ground state.", "The gap in r²SCAN is typically 20 to 30% too narrow, by our tests."], "structure": {"cell": {"a": 9.54, "b": 6.009, "c": 11.636, "beta": 115.49}, "sites": [["Sr", "4e", 0.015, 0.2118, 0.1394], ["Te", "4e", 0.267, 0.6808, 0.215], ["Te", "4e", 0.3504, 0.1328, 0.4892], ["O", "4e", 0.1133, 0.6477, 0.5943], ["O", "4e", 0.1607, 0.5187, 0.2883], ["O", "4e", 0.2051, 0.5145, 0.848], ["O", "4e", 0.2281, 0.0655, 0.5939], ["O", "4e", 0.4791, 0.6097, 0.0838]], "relaxed_in": "r²SCAN", "starting_structure": "a guess, made by putting other elements into another crystal's structure, and relaxing or resizing it with learned potentials"}, "values": {"filled_shells": {"Te 5s": {"electrons_per_atom": 1.3, "centre_eV": -7.9, "lower_mark_eV": -10.3, "upper_mark_eV": -0.8}, "Te 5p": {"electrons_per_atom": 1.9, "centre_eV": -3.75, "lower_mark_eV": -5.9, "upper_mark_eV": -0.9}, "O 2p": {"electrons_per_atom": 5.0, "centre_eV": -2.09, "lower_mark_eV": -5.3, "upper_mark_eV": -0.5}}, "shares_within_0.3_eV_of_the_valence_band_top_percent": {"O 2p": 73, "Te 5p": 13, "Te 5s": 10, "Sr 4d": 1, "the rest": 3}, "shares_within_0.3_eV_of_the_conduction_band_bottom_percent": {"Te 5p": 56, "O 2p": 20, "Sr 4d": 3, "Te 5s": 2, "the rest": 19}, "shares_of_the_highest_filled_state_percent": {"O 2p": 74, "Te 5p": 13, "Te 5s": 9, "the rest": 3}, "shares_of_the_lowest_empty_state_percent": {"Te 5p": 52, "O 2p": 19, "Sr 4d": 5, "Te 5s": 4, "the rest": 21}}, "ground_state": {"method": "r²SCAN", "program": "our DFT code", "energy_above_hull_meV_per_atom": 0, "magnetic_order": "none"}, "run_times": {"this_property": ["Our DFT code, r²SCAN single point with density of states, 2 runs (32 atoms, 36 k-points, 378-point k-mesh for the density of states): 88 to 99 s each on 16 vCPUs (AMD EPYC).", "Of these, the runs added for the analysis of the shells (methods run: r²SCAN) used 23 vCPU-minutes.", "Of these, the runs added for the analysis of the band edges (methods run: r²SCAN) used 26 vCPU-minutes.", "A calculation may also rest on runs that weren't added for it."]}}